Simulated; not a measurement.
{"property": "cleavage", "host": "Si", "host_structure": "hexagonal-diamond", "plane": "(1 0 -1 0)", "series": ["The cleavage of hexagonal-diamond Si", "The cleavage of hexagonal-diamond crystals on (1 0 -1 0)"], "definition": "The work of separation is the energy to part the crystal at a cut, per unit area, and so is the sum of the two new faces' energies. The rigid one moves the two sides apart with no atom relaxed, and the traction is its slope with the opening. The cut is the one with the lowest relaxed work that was found in the plane's own cell, and the lowest work also counts any wider cell that was searched. Griffith's toughness is the stress intensity at which a sharp mode-I crack on this plane releases the lowest work, by anisotropic elasticity in plane strain. It is given as a range over the directions of the crack's front. It leaves out lattice trapping and plastic flow, so a ductile metal's real toughness is far higher. The z axis is the plane's normal, so a slab's upper face is (1 0 -1 0).", "method": "r²SCAN in VASP 6.6.1 (a patched build), on 24 atoms that are 19.9 Å thick, in a cell of 3.83 × 6.34 Å, with about 12.5 Å of vacuum once they're apart. The learned potential PET-MAD ranked 7 cuts of the plane's own cell, and searched the lowest for other forms, in 44 relaxations from shakes and bursts of heat. It searched 3 doubled cells and the 2×2 one likewise, for reconstructions and stepped cuts, in 1498 more. r²SCAN then relaxed the starts that are listed, and every value and structure here is DFT's. No atom was added or removed, and a reconstruction of a longer period would be missed. Proposed forms in which a layer peels off, or a whole dense plane of a clean face slides onto other sites, were left out, since in a metastable crystal they begin another phase. The slab's middle, with 8 of its atoms, was held as in the crystal. The rest was relaxed on 18 k-points, and the energy is on 50 k-points, with Gaussian smearing of 0.1 eV and, where its faces differ, a dipole correction. A relaxation had that only if the slab has a gap and its two vacuum levels differ by over 1 eV. The closed cell has the same points in the plane, and its cut was opened by lengthening its third vector, with fewer points along that as it opens. All values are from plane waves to 600 eV and the PAW dataset Si. Stresses were corrected for the basis's Pulay stress. Moments, parallel on each face, were tried on the atoms that lose bonds, in the rigid cut and in any low slab with a gap under 0.6 eV. A magnetic state is given if it's over 4 meV lower, so where moments are just setting in, a traction can be too high by a few per cent of the peak. PBEsol and r²SCAN+rVV10 repeated the key energies, and the traction at r²SCAN's peak, as single points on its structures, strained to their own lattices, but for r²SCAN+rVV10, which is on r²SCAN's. HSE06 repeated the relaxed work on the unstrained structures and 8 k-points, with r²SCAN's change to the finer mesh added. The other functionals had the starting moments of r²SCAN's magnetic states, and tried no others. Bader's charges are from critic2. Its grid moves them by up to 0.08 e among the perfect crystal's like atoms, whose mean is given. In Si's buckled faces they make the raised atoms positive, though those are usually held to take the electrons, so they aren't a measure of how the dangling bonds are filled. Neighbours are listed out to 2.87 Å, or to 1.22 times the nearest one's distance if that is more, and gaps are those on the k-mesh. There is no spin–orbit coupling, zero-point motion or temperature.", "known_errors": "On the cases calculated so far, the main method missed its check against published measurements, most of them taken from abstracts or at second hand: Griffith's toughness was off by 31% (0.18 MPa√m) at the median of 37 measured planes of brittle crystals, and too low in 25, and the order was right in 92% of the pairs whose measurements differ by over 30%. The plane of lowest toughness was one that is seen to cleave most readily in 36 of 47 crystals. In a sample of planes, a finer k-mesh or a thicker slab moved the work by under 1%, but by 3% where a face reconstructs deeply. Single points in a second code, our DFT code, on the same structures gave most works within 2%, and all within about 4%. With dispersion a slab still attracts its images: twice the vacuum raised such functionals' works by up to 0.013 J/m², which is 3% of a layered crystal's. A harder search of the wider cells was then added wherever a wider form competes, except in metallic elements, but such a plane may have a still lower one. The traction is that of the cut of the lowest rigid work, and on the learned potential another cut's peak is over 10% lower in 4% of planes.", "doubts": ["Some of these results are doubtful; see the notes after them."], "rigid_work_of_separation_J_per_m2": {"r2SCAN": 3.09, "PBEsol": 2.92, "r2SCAN+rVV10": 3.35}, "relaxed_work_of_separation_J_per_m2": {"r2SCAN": 2.66, "PBEsol": 2.53, "r2SCAN+rVV10": 2.92, "HSE06": 2.69}, "agreement_on_the_lowest_work": "The methods span 0.39 J/m², or 14% of their mean size.", "peak_traction_GPa": {"r2SCAN": 23.5, "PBEsol": 22.4, "r2SCAN+rVV10": 24.0}, "agreement_on_the_traction": "The methods span 1.6 GPa, or 7% of their mean size.", "opening_at_the_peak_r2SCAN_ang": 0.6, "Griffith_toughness_r2SCAN_MPa_sqrt_m": [0.68, 0.7], "stiffness_along_the_normal_r2SCAN_GPa": 200, "cut": {"bonds_broken_in_the_cell": "2 Si–Si of 2.35 Å", "outermost_atoms": "2 Si on both faces", "gap_between_its_atomic_planes_ang": 2.21, "bonds_broken_per_nm2": 8.2, "rigid_work_per_broken_bond_r2SCAN_eV": 2.34}, "perfect_crystal_r2SCAN": {"space_group": "P6_3/mmc (194)", "conventional_cell_to_which_the_indices_refer": {"a_ang": 3.829, "c_ang": 6.337, "gamma": 120.0}, "gap_eV": 0.62, "atoms": [{"element": "Si", "neighbours_ang": "3 Si at 2.351, 1 Si at 2.369", "bader_charge_e": 0.0}]}, "rigid_opening_r2SCAN": {"columns": ["opening_ang", "energy_J_per_m2", "traction_GPa", "gap_eV"], "rows": ["0 | 0.0 | 0.0 | 0.62", "0.15 | 0.102 | 12.4 | 0.55", "0.3 | 0.345 | 19.2 | 0.42", "0.45 | 0.661 | 22.5 | 0.25", "0.6 | 1.01 | 23.5 | 0.06", "0.8 | 1.475 | 22.6 | 0.0", "1.05 | 1.996 | 18.5 | 0.0", "1.4 | 2.525 | 11.5 | 0.0", "1.9 | 2.883 | 3.82 | 0.0", "2.6 | 3.027 | 1.02 | 0.0", "3.6 | 3.076 | 0.18 | 0.0", "apart | 3.088 | – | 0.0"]}, "starts_on_the_coarser_mesh_r2SCAN": [{"start": "the rigid cut", "work_J_per_m2": 2.72}, {"start": "a shake of the best", "work_J_per_m2": 2.66, "ended": "as the one given"}, {"start": "the potential's lowest", "cells": 2, "work_J_per_m2": 2.66}], "relaxed_slab_r2SCAN": {"slab_gap_eV": 0.13, "work_function_eV": 4.77, "outermost_atoms_of_either_face": [{"element": "Si", "depth_ang": 0.0, "moved_outwards_ang": 0.07, "moved_sideways_ang": 0.05, "neighbours_ang": "1 Si at 2.222, 2 Si at 2.334", "bader_charge_e": 0.26}, {"element": "Si", "depth_ang": 0.53, "moved_outwards_ang": -0.46, "moved_sideways_ang": 0.26, "neighbours_ang": "1 Si at 2.222, 2 Si at 2.304", "bader_charge_e": -0.52}, {"element": "Si", "depth_ang": 1.13, "moved_outwards_ang": 0.04, "moved_sideways_ang": 0.05, "neighbours_ang": "2 Si at 2.334, 2 Si at 2.357", "bader_charge_e": 0.2}, {"element": "Si", "depth_ang": 1.16, "moved_outwards_ang": 0.02, "moved_sideways_ang": 0.06, "neighbours_ang": "2 Si at 2.304, 1 Si at 2.356, 1 Si at 2.398", "bader_charge_e": 0.09}], "structure": {"cell_ang": [[3.829, 0.0, 0.0], [0.0, 6.337, 0.0], [0.0, 0.0, 30.2]], "atoms_ang": ["Si 0.000 0.037 6.183", "Si 0.000 -2.123 6.708", "Si 1.914 -3.238 7.339", "Si 1.914 -5.594 7.316", "Si 1.914 -0.008 9.551", "Si 1.914 -2.371 9.575", "Si 3.829 -3.189 10.673", "Si 3.829 -5.559 10.667", "Si 3.829 -0.010 12.882", "Si 3.829 -2.379 12.882", "Si 5.744 -3.179 13.988", "Si 5.744 -5.548 13.988", "Si 5.744 -0.010 16.198", "Si 5.744 -2.379 16.198", "Si 7.658 -3.179 17.304", "Si 7.658 -5.548 17.304", "Si 7.658 0.001 19.519", "Si 7.658 -2.369 19.513", "Si 9.573 -3.187 20.611", "Si 9.573 -5.550 20.635", "Si 9.573 0.036 22.870", "Si 9.573 -2.320 22.846", "Si 11.487 -3.435 23.477", "Si 11.487 -5.594 24.003"]}}, "notes_on_the_results": {"doubts": ["The grid moves Bader's charges by up to 0.06 e among a slab's like atoms, so their mean is given, and a smaller charge means nothing."]}, "run_times": ["r²SCAN relaxation of the crystal, in VASP (4 atoms): 160 s on 16 vCPUs (Intel Xeon).", "a search of cuts and their faces on the learned potential PET-MAD (24 atoms): 103 s on 16 vCPUs (Intel Xeon).", "r²SCAN relaxation of a slab, in VASP (24 atoms): 430 s on 16 vCPUs (AMD EPYC).", "r²SCAN trial of moments, in VASP (24 atoms): 409 s on 16 vCPUs (AMD EPYC).", "r²SCAN relaxation of a slab, from a shake, in VASP (24 atoms): 1,434 s on 16 vCPUs (AMD EPYC).", "r²SCAN single point of the closed cell, in VASP, 2 runs (24 atoms): 65 to 211 s each on 16 vCPUs (AMD EPYC, Intel Xeon).", "r²SCAN single point of a slab, in VASP, 3 runs (24 atoms): 81 to 899 s each on 16 vCPUs (AMD EPYC, Intel Xeon).", "r²SCAN single point of a partly opened cut, in VASP, 10 runs (24 atoms): 196 to 473 s each on 16 vCPUs (AMD EPYC, Intel Xeon).", "PBEsol relaxation of the crystal, in VASP (4 atoms): 26 s on 16 vCPUs (Intel Xeon).", "PBEsol single point of the closed cell, in VASP (24 atoms): 89 s on 16 vCPUs (AMD EPYC).", "PBEsol single point of a slab, in VASP, 2 runs (24 atoms): 162 to 189 s each on 16 vCPUs (Intel Xeon).", "PBEsol single point of a partly opened cut, in VASP (24 atoms): 151 s on 16 vCPUs (AMD EPYC).", "r²SCAN+rVV10 single point of the closed cell, in VASP (24 atoms): 190 s on 16 vCPUs (AMD EPYC).", "r²SCAN+rVV10 single point of a slab, in VASP, 2 runs (24 atoms): 252 to 374 s each on 16 vCPUs (AMD EPYC).", "r²SCAN+rVV10 single point of a partly opened cut, in VASP (24 atoms): 401 s on 16 vCPUs (AMD EPYC).", "HSE06 single point of the closed cell, in VASP (24 atoms): 216 s on 32 vCPUs (AMD EPYC).", "HSE06 single point of a slab, in VASP (24 atoms): 483 s on 32 vCPUs (AMD EPYC).", "a search of faces in a wider cell on the learned potential PET-MAD, 4 runs (48 to 96 atoms): 865 to 5,146 s each on 16 vCPUs (AMD EPYC).", "r²SCAN relaxation of a slab, in VASP (48 atoms): 469 s on 32 vCPUs (Intel Xeon).", "r²SCAN relaxation of a slab, from a shake, in VASP (48 atoms): 1,808 s on 32 vCPUs (AMD EPYC).", "r²SCAN trial of moments, in VASP (48 atoms): 674 s on 32 vCPUs (Intel Xeon).", "r²SCAN phonons and stiffness of the unstrained crystal, in VASP (32 atoms): 492 s on 32 vCPUs (Intel Xeon)."]}